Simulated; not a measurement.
{"formula": "Ra2MgBr6", "space_group": "P2_1/c", "property": "Bader charges", "method": {"name": "r²SCAN+rVV10, with Bader's analysis of the density", "program": "our DFT code", "known_error": "In our tests on over 100 crystals, our DFT code's and VASP's mean charges of an element differed by 0.01 e in the median, and by about 0.3 e at most, in perchlorates, where our DFT code's match a calculation with all the electrons."}, "notes": ["A Bader charge is not an oxidation state: in a salt it's usually smaller, and in an alloy it also counts how the atoms share the space.", "Our own script averages the atoms' charges, and gives any maximum of the density on a bond between two like atoms of a non-metal or metalloid to those atoms.", "The values leave out spin–orbit coupling.", "The remaining notes are on the crystal's structure and ground state.", "Nearly all the compounds of Ra from which the hull is built are copies of like elements' compounds, so a missing competing phase is likelier than usual.", "The gap of a halide in r²SCAN+rVV10 is typically 25 to 35% too narrow, by our tests.", "With spin–orbit coupling a gap in r²SCAN+rVV10 is usually too narrow, so it needn't be nearer the real one than the gap without."], "structure": {"cell": {"a": 7.061, "b": 8.266, "c": 12.37, "beta": 123.38}, "sites": [["Ra", "4e", 0.2834, 0.0961, 0.743], ["Mg", "2a", 0, 0, 0], ["Br", "4e", 0.1728, 0.0128, 0.2509], ["Br", "4e", 0.2136, 0.7103, 0.0414], ["Br", "4e", 0.3547, 0.171, 0.0398]], "relaxed_in": "r²SCAN+rVV10", "starting_structure": "a guess, made by putting other elements into another crystal's structure, with its cell estimated from like compounds, by learned potentials and a fit to DFT's volumes"}, "values": {"mean_charges_e": {"Ra": 1.61, "Mg": 1.71, "Br": -0.82}, "mean_basin_volumes_Å3": {"Ra": 31.1, "Mg": 5.9, "Br": 38.8}}, "ground_state": {"method": "r²SCAN+rVV10", "program": "our DFT code", "energy_above_hull_meV_per_atom": 8, "magnetic_order": "none"}, "run_times": {"this_property": ["Our DFT code, r²SCAN+rVV10 single point with Bader charges (18 atoms, 72 k-points): 32 s on 16 vCPUs (Intel Xeon)."]}}